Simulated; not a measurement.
{"property": "nucleation of a metal on a surface: a small cluster, flat against heaped", "metal": "Nb", "atoms": 4, "substrate": "TiN(111), with a full layer of NH in the places of the next N", "series": ["Nb clusters on TiN(111), with a full layer of NH in the places of the next N, by the number of atoms", "Clusters of 4 atoms on TiN(111), with a full layer of NH in the places of the next N, by the metal", "Clusters of 4 Nb atoms, by the substrate"], "slab": "The slab was cut from the bulk crystal, with 7 atomic layers, of which 4 are Ti. The lowest 3 are held at the bulk's places. A held layer of O covers its back. Its cell has 120 atoms. The full, ordered layer is an idealised ending.", "method": "Plane-wave PAW DFT, with a dipole correction, a 3×3 k-mesh and 0.15 eV of Gaussian smearing, from which the energies are extrapolated to none. r²SCAN+rVV10 (cutoff 570 eV) chose the structures. RPBE (510 eV) and PBEsol (510 eV) relaxed those again wherever they give a value, with no wider search. All are on r²SCAN+rVV10's lattice. In the DFT code each final energy had a search for lower electronic states with collinear spins, which doesn't try every magnetic order. There is no spin–orbit, zero-point or thermal term, and no vibrations were calculated. The free atom is in each method's lowest state, which needn't be the real atom's.", "search": "The learned potentials PET-MAD-S v1.6.0 and PET-OMat-S v1.0.0 (with D3) and a third one relaxed 522 random, grown and altered starts, some of them as deep as the lone adatom, and any that split or came within 4.3 Å of its periodic image was dropped. r²SCAN+rVV10 at 450 eV on a 2×2 k-mesh shifted off Γ began to relax 27 of their low structures, and went on with 12, of which 7 had the full settings. A potential also chose some of the relaxations' steps, but every structure here ends on DFT's own forces (at most 0.06 eV/Å, or 0.08 in the other relaxed methods).", "definitions": "A cluster is heaped if an atom sits on top of others, or stands over 1.2 Å above one and clearly further from the slab, so an upright one counts. Any other is called flat, and can be tilted, puckered or even three-dimensional. Either may be a saddle. One under which a bond of the slab has parted counts apart, as reacted. Reactions, alloying and defects weren't searched for. But for their difference, the energies are of the lower of flat and heaped, and a positive binding is a gain.", "known_errors": "This method missed our own marks against measurements. In r²SCAN+rVV10, dimers' binding on metals had a median error of 47% (0.09 eV; always guessing the measured median gives 34%), too strong in 6 of 14, with the right sign in 10 of 11 changes over 0.1 eV. Lone atoms' binding, nearly all on metals, had a median error of 26% (0.53 eV; always guessing the measured median gives 15%), too strong in 21 of 26, with the right sign in 48 of 62 changes over 0.1 eV. Whether the flat cluster of six is the lower gave the observed wetting in 50 of 59 pairs, and wrongly said 'wets' in 9 and 'does not wet' in 0, while guessing that metals alone are wetted gets 50. No nitride, silica or passivated face was among these. A search of twice the effort from another seed, on 25 random pairs of this sort, ended over 0.1 eV lower for 8 of 129 structures and as much higher for 1 (by at most 1.2 eV, or 11% of that one's binding against free atoms). It found 6 forms that the first hadn't, and missed 3. With a denser mesh (and a metal one layer thicker) or a wider sheet, the binding per atom of 12 clusters of four against free atoms moved by at most 0.09 eV (2%). Heaped less flat moved by at most 0.11 eV (10% of its mean size), but for one case whose new search missed the lowest heap, by 2.0 eV.", "doubts": ["Some of these results are doubtful; see the notes after them."], "energies_eV": {"binding per atom, against lone adatoms": {"r²SCAN+rVV10": 0.49, "RPBE": 0.38, "PBEsol": 0.27}, "binding of the last atom, against a lone adatom": {"r²SCAN+rVV10": 0.77, "RPBE": 0.76, "PBEsol": 0.23}, "energy per atom over the bulk metal": {"r²SCAN+rVV10": 1.87, "RPBE": 1.78, "PBEsol": 1.68}, "binding per atom, against free atoms": {"r²SCAN+rVV10": 4.89, "RPBE": 4.61, "PBEsol": 6.03}, "binding against two clusters, of 2 and 2 atoms": {"r²SCAN+rVV10": 0.9, "RPBE": 0.96, "PBEsol": 0.5}}, "agreement_on_the_sign": {"binding per atom, against lone adatoms": "all 3 methods agree"}, "reacted_over_the_lowest_intact_in_r²SCAN+rVV10_eV": -5.72, "structures_in_r²SCAN+rVV10": {"surface_cell_ang": [[10.35, 0.0], [-5.17, 8.96]], "flat": {"shape": "planar", "raised_atoms": 0, "distances_between_neighbours_ang": [2.69, 2.69, 3.11], "each_atom's_nearest_in_the_slab_ang": ["N 2.04, N 2.09, N 2.10", "N 2.03, N 2.08, N 2.11", "N 2.00, N 2.06, N 2.07", "N 2.00, N 2.06, N 2.07"], "heights_over_the_clean_slab's_highest_atom_but_H_ang": [1.22, 1.2, 1.15, 1.15], "largest_move_of_a_slab_atom_but_H_ang": 0.87, "bader_charge_e": 3.93, "atoms'_Hirshfeld_moments_muB": [-1.0, -0.1, 0.4, -0.4], "moment_of_the_cell_muB": -1.2, "work_function_eV": 3.35, "binding_within_the_cluster_lifted_off_and_frozen_eV": 5.28, "binding_of_that_frozen_cluster_to_the_slab_eV": 12.28, "distance_to_its_periodic_image_ang": 5.4, "atoms_from_its_middle_ang": ["Nb 1.94 0.24 0.04", "Nb -0.76 1.80 0.02", "Nb -3.05 0.40 -0.03", "Nb 1.87 -2.44 -0.03"], "nearest_slab_atoms_ang": ["N 0.13 -2.68 -0.98", "N -2.39 -1.22 -0.98", "N 0.14 0.23 -0.92", "N 2.79 -3.99 -1.02", "N -4.86 0.42 -1.02", "N -2.70 2.37 -0.56", "N 3.40 -1.15 -0.56", "N 0.18 3.35 -1.01", "N 2.80 1.83 -1.01", "H -0.45 -3.05 -0.21", "H -2.42 -1.91 -0.21", "H 3.18 -4.47 -0.20", "H -5.47 0.52 -0.20", "H 0.66 3.84 -0.24", "H 3.01 2.49 -0.25", "H -0.37 -0.64 -0.68", "H -3.20 3.03 0.06", "H 4.22 -1.26 0.06", "Ti -1.55 0.38 -2.32", "Ti 1.10 -1.14 -2.32", "Ti -1.58 3.32 -2.19", "Ti 3.66 0.29 -2.19", "Ti -4.05 1.92 -2.19", "Ti 3.68 -2.55 -2.19", "Ti 1.05 1.83 -2.24", "Ti -4.10 -1.18 -2.30", "Ti 1.02 -4.13 -2.30"]}, "heaped": {"shape": "three-dimensional", "raised_atoms": 1, "distances_between_neighbours_ang": [2.63, 2.63, 2.64, 2.8, 2.8, 2.8], "each_atom's_nearest_in_the_slab_ang": ["N 2.08, N 2.08, N 2.14", "N 2.08, N 2.08, N 2.14", "N 2.08, N 2.08, N 2.14", "N 3.58"], "heights_over_the_clean_slab's_highest_atom_but_H_ang": [1.26, 1.26, 1.26, 3.33], "largest_move_of_a_slab_atom_but_H_ang": 0.57, "bader_charge_e": 2.84, "atoms'_Hirshfeld_moments_muB": [0.0, 0.1, 0.1, 1.5], "moment_of_the_cell_muB": 1.9, "work_function_eV": 3.13, "binding_within_the_cluster_lifted_off_and_frozen_eV": 10.86, "binding_of_that_frozen_cluster_to_the_slab_eV": 8.7, "distance_to_its_periodic_image_ang": 8.0, "atoms_from_its_middle_ang": ["Nb 0.81 1.40 -0.52", "Nb -1.62 0.00 -0.52", "Nb 0.81 -1.40 -0.52", "Nb 0.00 -0.01 1.56"], "nearest_slab_atoms_ang": ["N -1.05 -1.81 -1.36", "N 2.10 0.00 -1.35", "N -1.05 1.82 -1.35", "N 1.73 2.99 -1.62", "N -3.45 0.00 -1.62", "N 1.73 -2.99 -1.62", "H -4.08 0.00 -0.80", "H 2.04 -3.53 -0.80", "H 2.04 3.54 -0.80", "H -1.47 -2.54 -0.74", "H -1.46 2.55 -0.73", "H 2.94 0.00 -0.73", "Ti 0.00 0.00 -2.93", "Ti -2.61 1.55 -2.86", "Ti 2.65 -1.49 -2.86", "Ti 2.65 1.49 -2.86", "Ti -0.03 3.04 -2.86", "Ti -0.03 -3.04 -2.86", "Ti -2.61 -1.54 -2.86"]}, "reacted": {"shape": "three-dimensional", "distances_between_neighbours_ang": [2.65, 2.65, 2.65, 2.76, 2.76, 2.76], "each_atom's_nearest_in_the_slab_ang": ["H 1.95, N 2.04, N 2.04, N 2.18", "H 1.95, N 2.04, N 2.04, N 2.19", "H 1.95, N 2.04, N 2.04, N 2.18", "H 1.99, H 1.99, H 1.99"], "heights_over_the_clean_slab's_highest_atom_but_H_ang": [1.29, 1.29, 1.29, 3.41], "slab_bonds_parted": {"H–N": 3}, "largest_move_of_a_slab_atom_but_H_ang": 0.15, "bader_charge_e": 5.13, "atoms'_Hirshfeld_moments_muB": [0.2, 0.2, 0.2, 1.0], "moment_of_the_cell_muB": 1.9, "work_function_eV": 3.35, "distance_to_its_periodic_image_ang": 8.1, "atoms_from_its_middle_ang": ["Nb -1.60 0.00 -0.53", "Nb 0.80 1.38 -0.53", "Nb 0.80 -1.38 -0.53", "Nb 0.00 0.00 1.59"], "nearest_slab_atoms_ang": ["H -1.97 0.00 1.39", "H 0.99 -1.71 1.39", "H 0.99 1.71 1.39", "N 1.77 0.00 -1.68", "N -0.89 1.53 -1.68", "N -0.89 -1.53 -1.68", "N -3.45 0.00 -1.68", "N 1.72 -2.99 -1.68", "N 1.72 2.99 -1.68", "H -4.12 0.00 -0.91", "H 2.06 3.57 -0.91", "H 2.06 -3.57 -0.91", "Ti 0.00 0.00 -3.02", "Ti -0.04 -2.99 -2.88", "Ti -2.57 -1.53 -2.88", "Ti -0.04 2.99 -2.88", "Ti 2.61 1.46 -2.88", "Ti -2.58 1.53 -2.88", "Ti 2.61 -1.46 -2.88"]}}, "lone_adatom": {"binding_against_the_free_atom_eV": {"r²SCAN+rVV10": 4.4, "RPBE": 4.22, "PBEsol": 5.75}, "in_r²SCAN+rVV10": {"each_atom's_nearest_in_the_slab_ang": ["N 1.97, N 1.97, N 1.97"], "heights_over_the_clean_slab's_highest_atom_but_H_ang": [1.06], "largest_move_of_a_slab_atom_but_H_ang": 0.22, "bader_charge_e": 1.33, "atoms'_Hirshfeld_moments_muB": [0.0], "moment_of_the_cell_muB": 0.0, "work_function_eV": 2.72}}, "free_atom's_unpaired_electrons": {"r²SCAN+rVV10": 5.0, "RPBE": 5.0, "PBEsol": 5.0}, "bulk_metal_cohesive_energy_eV": {"r²SCAN+rVV10": 6.76, "RPBE": 6.39, "PBEsol": 7.7}, "clean_slab_in_r²SCAN+rVV10": {"work_function_eV": 2.51}, "other_runs": "Those of the lone adatom, the clean slab and the other references are in this pair's record of two atoms, and each smaller cluster's in its own.", "notes_on_the_results": {"doubts": ["With 4 Nb, a flat structure that was about 1.2 eV lower on the rough settings didn't keep that form as it was relaxed further. So the flat one that is left lies high, and the energies that would rest on it are left out.", "With 4 Nb a learned potential gave a lower structure that came too near its periodic image, such as an endless chain, so a larger cell may hold a lower and longer shape.", "With 1, 2, 3 and 4 Nb a reacted structure lies lower in r²SCAN+rVV10, so the intact ones that the energies use are only metastable.", "The program questioned the state or energy of the free atom in PBEsol (fractionally_occupied_shell)."]}, "run_times": ["relaxations with a learned potential, and not DFT, 5 runs (124 atoms): 1 to 29 s each on one shared H100.", "search for a cluster's structures on the learned potential PET-MAD-S v1.6.0 (124 atoms): 1,068 s on 8 vCPUs (AMD EPYC).", "search for a cluster's structures on the learned potential PET-OMat-S v1.0.0 (124 atoms): 689 s on 8 vCPUs (AMD EPYC).", "r²SCAN+rVV10 points of a first look at a cluster, in the DFT code, 8 runs (124 atoms): 10 to 12 s each on one H100.", "r²SCAN+rVV10 points of a first look at a cluster (first steps chosen on PET-MAD-S v1.6.0, corrected to them), in the DFT code, 7 runs (124 atoms): 19 to 28 s each on one H100.", "r²SCAN+rVV10 points of a first look at a cluster (first steps chosen on PET-OMat-S v1.0.0, corrected to them), in the DFT code, 12 runs (124 atoms): 18 to 30 s each on one H100.", "r²SCAN+rVV10 points that relax a cluster (first steps chosen on PET-MAD-S v1.6.0, corrected to them), in the DFT code, 4 runs (124 atoms): 26 to 74 s each on one H100.", "r²SCAN+rVV10 points that relax a cluster (first steps chosen on PET-OMat-S v1.0.0, corrected to them), in the DFT code, 4 runs (124 atoms): 26 to 52 s each on one H100.", "r²SCAN+rVV10 points that relax a cluster, with the search for lower states (first steps chosen on PET-OMat-S v1.0.0, corrected to them), in the DFT code, 3 runs (124 atoms): 155 to 291 s each on one H100.", "r²SCAN+rVV10 points that relax a cluster, with the search for lower states, in the DFT code, 4 runs (124 atoms): 122 to 280 s each on one H100.", "search for a cluster's structures at the lone adatom's depth, on the learned potential PET-MAD-S v1.6.0, 3 runs (124 atoms): 172 to 227 s each on 16 vCPUs (AMD EPYC, Intel Xeon).", "search for a cluster's structures at the lone adatom's depth, on the learned potential PET-OMat-S v1.0.0, 3 runs (124 atoms): 111 to 166 s each on 16 vCPUs (AMD EPYC, Intel Xeon).", "RPBE points that relax a cluster, with the search for lower states (first steps chosen on PET-OMat-S v1.0.0, corrected to them), in the DFT code, 2 runs (124 atoms): 51 to 61 s each on one H100.", "PBEsol points that relax a cluster, with the search for lower states (first steps chosen on PET-OMat-S v1.0.0, corrected to them), in the DFT code, 2 runs (124 atoms): 51 to 111 s each on one H100.", "r²SCAN+rVV10 single points of a cluster lifted off its slab, with the search for lower states, in the DFT code, 2 runs (4 atoms): 16 to 35 s each on one H100."]}